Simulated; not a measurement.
{"formula": "MgNi4Ga8", "space_group": "I4/mmm", "property": "orbital make-up of the electronic states", "method": {"name": "r²SCAN, with Löwdin's projections of the states", "program": "our DFT code", "known_error": "In our tests on 61 crystals, our DFT code and VASP agreed within 0.05 eV on a centre and 1 point on a share nine times in ten, but another choice of orbitals often changes a share by 10 to 60% of itself, and typically moves a centre by 0.1 eV, or by 0.3 for an early metal's d and 0.7 for a metal's p."}, "notes": ["Our DFT code projects the states on free atoms' orbitals, made orthogonal by Löwdin's method, and our own script averages over energy, so counts and shares are approximate.", "A shell's centre is the mean energy of the middle 80% of its filled states, over all its element's atoms, and its marks are the means around their 10% and 90% points. Its count includes its share of the bonds, so a formally empty shell has one too.", "Energies are from the Fermi level, and states are counted down to −12 eV, or −17 for Ga 4s and Ga 4p. A shell may have gaps between its marks, so its centre is a mean and needn't be a level. Weight in a distant band can pull a mark far out, and the centre too.", "Densities of states are of both spins, and are converged to about 5%, except beside narrow peaks and in dips. Those at the Fermi level are averaged over about 0.1 eV, so beside a steep edge they take in its tail.", "The rest of the states lies in shells that aren't named, such as most elements' outer s, or in no orbital, as between the atoms. Most metals' empty p shells aren't projected on, so their neighbours' counts and shares take in part of that weight."], "values": {"filled_shells": {"Ni 3d": {"electrons_per_atom": 8.9, "centre_eV": -2.36, "lower_mark_eV": -4.0, "upper_mark_eV": -1.2}, "Ga 4s": {"electrons_per_atom": 1.1, "centre_eV": -7.23, "lower_mark_eV": -11.2, "upper_mark_eV": -2.5}, "Ga 4p": {"electrons_per_atom": 2.3, "centre_eV": -4.57, "lower_mark_eV": -9.5, "upper_mark_eV": -1.0}}, "states_at_the_fermi_level_per_eV_per_atom": 0.37, "mean_states_per_eV_per_atom_in_ranges_from_the_fermi_level": {"−1.5 to 0 eV": 0.52, "−0.3 to 0 eV": 0.35, "0 to 0.3 eV": 0.32, "0 to 1.5 eV": 0.29}, "shares_at_the_fermi_level_percent": {"Ga 4p": 43, "Ni 3d": 38, "Ga 4s": 12, "the rest": 7}, "states_at_the_fermi_level_per_eV_per_atom_of_its_element": {"Ni 3d": 0.46, "Ga 4s": 0.072, "Ga 4p": 0.26}}, "structure": {"cell": {"a": 8.381, "c": 5.155}, "sites": [["Mg", "2a", 0, 0, 0], ["Ni", "8f", 0.25, 0.25, 0.25], ["Ga", "8i", 0.337, 0, 0], ["Ga", "8j", 0.2755, 0.5, 0]], "relaxed_in": "r²SCAN", "starting_structure": "a guess, made by putting other elements into a known structure and scaling its cell"}, "ground_state": {"method": "r²SCAN", "program": "our DFT code", "energy_above_hull_meV_per_atom": 90, "magnetic_order": "none"}, "notes_on_the_results": {"notes": ["Within 1.5 eV of the Fermi level the density of states, per eV and atom and averaged over about 0.1 eV, is highest (1.42) at the lower end of that range. Within 1.5 eV of the Fermi level it is lowest (0.24) at +0.95 eV."]}, "run_times": {"this_property": ["Our DFT code, r²SCAN single point with density of states (13 atoms, 8×8×8 k-mesh, 15×15×15 k-mesh for the density of states): 22 s on 16 vCPUs (AMD EPYC)."]}}